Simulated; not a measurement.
{"formula": "FrOsF6", "space_group": "R-3m", "property": "relaxed structure and formation energy", "method": {"name": "r²SCAN", "program": "dft", "known_error": "On oxides and halides in our tests, it missed measured formation enthalpies by 0.07 eV per atom and volumes by 1% on average."}, "notes": ["A learned potential took the relaxation's first steps, and DFT finished it. No distortion of lower symmetry was looked for, except any that an order of spins or orbitals brings, so the crystal may be unstable against one.", "The values with spin–orbit coupling rest on a further run, with no atom moved and the spins started along c. All the others leave it out.", "The hull is built from a list of measured and predicted phases of these elements, in the same method. Most of those were relaxed by a learned potential and then loosely by DFT, which in a few left the potential's cell as it was.", "The formation energy is relative to bcc Fr (a calculated form, as the solid has never been made), hcp Os and F₂ molecules.", "Nearly all the compounds of Fr from which the hull is built are copies of like elements' compounds, so a missing competing phase is likelier than usual.", "Francium has no stable isotope, so this crystal is radioactive.", "Its gap is called direct or indirect in the zone of the magnetic cell, which is twice as large as the crystal's primitive cell and folds its bands.", "With spin–orbit coupling a gap in r²SCAN is usually too narrow, so it needn't be nearer the real one than the gap without.", "The magnetic orders were compared without spin–orbit coupling, which is strong on Os, and can change which is lowest.", "r²SCAN can choose the wrong magnetic order, or give one to a crystal that really has none."], "caution": "Some of these results are doubtful; see the notes after them.", "values": {"formation_energy_eV_per_atom": -2.406, "energy_above_hull_meV_per_atom": 0, "band_gap_eV": 2.29, "gap_is_direct": true, "least_direct_gap_eV": 2.29, "density_g_per_cm3": 5.57, "volume_Å3_per_atom": 19.65, "magnetic_order": "antiferromagnetic", "kind_of_order_is_decided_in_this_method": true, "net_moment_μB_per_formula_unit": 0.0, "formation_energy_with_spin_orbit_eV_per_atom": -2.407, "band_gap_with_spin_orbit_eV": 1.84, "dimensions_of_bonding": 3, "is_polar": false, "nearest_neighbours_Å": {"Os–F": 1.89, "Fr–F": 3.19}, "neighbours": {"Fr": "12 F (6 at 3.19 and 6 at 3.36 Å)", "Os": "6 F at 1.89 Å [OsF₆ octahedron]", "F": "1 Os at 1.89 Å and 2 Fr at 3.19 and 3.36 Å"}, "lowest_mixture_of_other_formulas": [{"formula": "Fr2OsF6", "space_group": "P-3m1", "share_of_atoms": 0.562, "formation_energy_eV_per_atom": -2.498, "structure_is_by_analogy": true}, {"formula": "OsF6", "space_group": "Pnma", "share_of_atoms": 0.438, "formation_energy_eV_per_atom": -1.898}], "energy_above_that_mixture_meV_per_atom": -170}, "structure": {"cell": {"a": 8.15, "c": 8.196}, "sites": [["Fr", "3a", 0, 0, 0], ["Os", "3b", 0, 0, 0.5], ["F", "18h", 0.1083, 0.8917, 0.6355]], "relaxed_in": "r²SCAN", "before_relaxation": {"source": "a guess, made by putting other elements into another crystal's structure, with its cell estimated from like compounds, by learned potentials and a fit to DFT's volumes", "space_group": "R-3m", "cell": {"a": 8.021, "c": 8.008}, "sites": [["Fr", "3a", 0, 0, 0], ["Os", "3b", 0, 0, 0.5], ["F", "18h", 0.1104, 0.8896, 0.6412]]}}, "notes_on_the_results": {"notes": ["The lowest orders that were compared lie within 1 meV per magnetic atom of each other, so in this method the crystal would order only below about 10 K, if at all, unless other pairs of spins couple more strongly.", "Another structure of this formula, one built by analogy with a form of CsReF₆, in space group R-3, lies 4 meV per atom below the crystal, which counts as a tie, and its volume is about 4% smaller.", "The relaxed crystal is itself among the listed phases, one built by analogy with a form of CsRuF₆.", "Without a U, the gap in r²SCAN of a compound with moments on an open d shell can be several times too narrow."]}, "run_times": {"relaxation_and_ground_state": ["The learned potential PET-MAD, first guess at the structure, which DFT may not use (8 atoms): 16 s on 4 vCPUs (AMD EPYC).", "r²SCAN single point, 9 runs: from 10 s (8 atoms, 54 k-points, light settings) to 32 s (32 atoms, 16 k-points, spin-polarised, light settings) on 4 vCPUs (Intel Xeon), summing to 2.9 min.", "r²SCAN single point (16 atoms, 5×5×5 k-mesh, spin-polarised): 16 s on 16 vCPUs (Intel Xeon).", "r²SCAN relaxation (8 atoms, 80 k-points, spin-polarised, 7 steps): 88 s on 4 vCPUs (Intel Xeon).", "r²SCAN single point with band energies, 2 runs (16 atoms, 5×5×5 k-mesh, spin-polarised): 20 s (bands at 44 k-points) and 24 s (bands at 49 k-points) on 16 vCPUs (Intel Xeon).", "r²SCAN single point with band energies (16 atoms, 3×3×3 k-mesh, bands at 7 k-points, spin-polarised): 28 s on 4 vCPUs (Intel Xeon).", "r²SCAN+SOC single point with band energies, 2 runs (16 atoms, 3×3×3 k-mesh): 82 s (bands at 7 k-points) and 99 s (with a search for the band edges over many further k-points) on 16 vCPUs.", "Together these used 85 vCPU-minutes."]}}